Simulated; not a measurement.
{"formula": "La5Ag2C2", "space_group": "Pbam", "property": "Bader charges", "method": {"name": "r²SCAN, with Bader's analysis of the density", "program": "our DFT code", "known_error": "In our tests on over 100 crystals, our DFT code's and VASP's mean charges of an element differed by 0.01 e in the median, and by about 0.3 e at most, in perchlorates, where our DFT code's match a calculation with all the electrons."}, "notes": ["Sites are numbered by element in the order of the structure's list, and are given only where an element's atoms differ by 0.05 e or more.", "A Bader charge is not an oxidation state: in a salt it's usually smaller, and in an alloy it also counts how the atoms share the space.", "Our own script averages the atoms' charges, and gives any maximum of the density on a bond between two like atoms of a non-metal or metalloid to those atoms.", "Electrons between the atoms, as in an electride, count as an atom's unless the density has a maximum there.", "The remaining notes are on the crystal's structure and ground state.", "r²SCAN can give a metal moments that are too large, or that the real one lacks, and can choose the wrong order."], "caution": "The crystal's structure or ground state is in some doubt; see the notes after the results.", "structure": {"cell": {"a": 9.088, "b": 13.386, "c": 4.036}, "sites": [["La", "2a", 0, 0, 0], ["La", "4g", 0.165, 0.2982, 0], ["La", "4h", 0.1559, 0.5607, 0.5], ["Ag", "4h", 0.0495, 0.824, 0.5], ["C", "4g", 0.0394, 0.4557, 0]], "relaxed_in": "r²SCAN", "starting_structure": "a guess, made by putting other elements into another crystal's structure, and relaxing or resizing it with learned potentials"}, "values": {"mean_charges_e": {"La": 1.2, "Ag": -1.64, "C": -1.36}, "charges_of_unlike_sites_e": {"La1": 0.8, "La2": 1.35, "La3": 1.25}, "mean_basin_volumes_Å3": {"La": 27.9, "Ag": 37.2, "C": 15.9}}, "ground_state": {"method": "r²SCAN", "program": "our DFT code", "energy_above_hull_meV_per_atom": 0, "magnetic_order": "ferromagnetic", "kind_of_order_is_decided_in_this_method": false}, "notes_on_the_results": {"notes": ["The remaining notes are on the crystal's structure and ground state.", "The magnetic order is undecided, since the lowest states are too close to rank with confidence."]}, "run_times": {"this_property": ["Our DFT code, r²SCAN single point with Bader charges (18 atoms, 192 k-points, spin-polarised): 3.1 min on 16 vCPUs (Intel Xeon)."]}}